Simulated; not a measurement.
{"formula": "Sr2Eu2P2O", "space_group": "I4/mmm", "property": "magnetic ground state among collinear orders", "method": {"name": "r²SCAN+rVV10", "program": "dft", "known_error": "On compounds whose moments are Eu's in our tests, it told rightly whether a magnet has a net moment or is an antiferromagnet in 40 of 65, gave a net moment to 25 of the 51 antiferromagnets, and gave moments to all 6 that have no magnetic order. Its competing phases and elements may have used any of our builds. Put on one zero, their energies agreed within 0.13 meV per atom in nine of ten, but about one magnetic run in fifty ended in another state."}, "notes": ["The moments are spins alone, and a site's is that within a sphere whose radius is about 0.4 of its atom's shortest bond.", "The polarisation is averaged over about 0.1 eV.", "r²SCAN can make the volume of a compound of divalent Eu 5% too small."], "caution": "Some of these results are doubtful; see the notes after them.", "values": {"magnetic_order": "ferromagnetic", "kind_of_order_is_decided_in_this_method": false, "net_moment_μB_per_formula_unit": 13.99, "magnetisation_T": 0.93, "site_moments_μB": {"Eu": 6.57, "P": -0.06, "O": -0.08}, "spin_polarisation_at_fermi_level_percent": 80, "list_of_orders": [{"order": "parallel spins", "energy_meV_per_magnetic_atom": 0}, {"order": "spins opposed in none of the Eu–Eu pairs at 3.33 Å, none at 4.71 Å and all at 7.89 Å", "energy_meV_per_magnetic_atom": 0.4}, {"order": "spins opposed in 1/4 of the Eu–Eu pairs at 3.33 Å, half at 4.71 Å and all at 7.89 Å", "energy_meV_per_magnetic_atom": 33}, {"order": "spins opposed in half of the Eu–Eu pairs at 3.33 Å, half at 4.71 Å and half at 7.89 Å", "energy_meV_per_magnetic_atom": 50}, {"order": "spins opposed in half of the Eu–Eu pairs at 3.33 Å, all at 4.71 Å and none at 7.89 Å", "energy_meV_per_magnetic_atom": 52}]}, "structure": {"cell": {"a": 4.711, "c": 15.777}, "sites": [["Sr", "4e", 0, 0, 0.1745], ["Eu", "4c", 0, 0.5, 0], ["P", "4e", 0, 0, 0.3682], ["O", "2a", 0, 0, 0]], "relaxed_in": "r²SCAN+rVV10", "starting_structure": "a guess, made by putting other elements into another crystal's structure, and relaxing or resizing it with learned potentials"}, "ground_state": {"method": "r²SCAN+rVV10", "program": "dft", "energy_above_hull_meV_per_atom": 0}, "notes_on_the_results": {"notes": ["By their coarse meshes of k-points, the list's energies can be several meV off.", "The magnetic order is undecided, since the lowest states are too close to rank with confidence. One of them has opposed spins and no net moment, and the values are for another. The pairs that O bridges at over 140° are Eu–O–Eu at 4.71 Å (180°).", "This is the lowest state found from nine collinear starts. The list's distances and energies, per Eu, are from rougher runs with fewer k-points, on the structure relaxed from parallel spins. With the full k-points, and relaxed only where that promised a gain, the best other state lies 0.4 meV per Eu higher. The list leaves out further states, from +52 up.", "It isn't a half-metal: the minority spin has a gap of 1.55 eV, but the Fermi level lies 0.16 eV above it. r²SCAN puts europium's filled 4f states too high, which often closes a gap, and then makes its magnetic order and spin polarisation unreliable. In that functional the crystal's electrons nearly fill whole bands, so the real one may well be a semiconductor.", "r²SCAN+rVV10 can choose the wrong magnetic order in a metal."]}}